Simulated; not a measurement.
{"formula": "Ba13Sn8Si6P22", "space_group": "I-42m", "property": "Bader charges", "method": {"name": "r²SCAN+rVV10, with Bader's analysis of the density", "program": "our DFT code", "known_error": "In our tests on over 100 crystals, our DFT code's and VASP's mean charges of an element differed by 0.01 e in the median, and by about 0.3 e at most, in perchlorates, where our DFT code's match a calculation with all the electrons."}, "notes": ["Sites are numbered by element in the order of the structure's list, and are given only where an element's atoms differ by 0.05 e or more.", "A Bader charge is not an oxidation state: in a salt it's usually smaller, and in an alloy it also counts how the atoms share the space.", "Our own script averages the atoms' charges, and gives any maximum of the density on a bond between two like atoms of a non-metal or metalloid to those atoms.", "The values leave out spin–orbit coupling."], "caution": "The crystal's structure or ground state is in some doubt; see the notes after the results.", "structure": {"cell": {"a": 14.086, "c": 13.406}, "sites": [["Ba", "2a", 0, 0, 0], ["Ba", "8i", 0.1696, 0.1696, 0.3263], ["Ba", "16j", 0.1252, 0.3648, 0.5811], ["Sn", "16j", 0.0508, 0.2286, 0.83], ["Si", "4d", 0, 0.5, 0.25], ["Si", "8i", 0.084, 0.084, 0.597], ["P", "4e", 0, 0, 0.2928], ["P", "8g", 0.1837, 0, 0.5], ["P", "8i", 0.1712, 0.1712, 0.9657], ["P", "8i", 0.1765, 0.1765, 0.6948], ["P", "16j", 0.0919, 0.4019, 0.3425]], "relaxed_in": "r²SCAN+rVV10", "starting_structure": "a guess, made by putting other elements into another crystal's structure, and relaxing or resizing it with learned potentials"}, "values": {"mean_charges_e": {"Ba": 1.38, "Sn": 0.45, "Si": 2.02, "P": -1.53}, "charges_of_unlike_sites_e": {"Ba1": 1.48, "Ba2": 1.4, "Ba3": 1.36, "Si1": 1.9, "Si2": 2.08, "P1": -1.67, "P2": -1.74, "P3": -1.32, "P4": -1.43, "P5": -1.55}, "mean_basin_volumes_Å3": {"Ba": 27.8, "Sn": 29.3, "Si": 8.6, "P": 31.0}}, "ground_state": {"method": "r²SCAN+rVV10", "program": "our DFT code", "energy_above_hull_meV_per_atom": 0, "magnetic_order": "none"}, "notes_on_the_results": {"notes": ["The remaining notes are on the crystal's structure and ground state.", "At its size, the gap in r²SCAN+rVV10 is typically 20 to 40% too narrow, by our tests, and can be under half the real one."]}, "run_times": {"this_property": ["Our DFT code, r²SCAN+rVV10 single point with Bader charges (49 atoms, 3×3×3 k-mesh): 60 s on 16 vCPUs (AMD EPYC)."]}}